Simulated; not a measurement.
{"series": "Diffusion of Ag in place of Al, with one Al vacancy, along grain boundaries of IrAl (CsCl type)", "what_changes": "the boundary", "about": "These values are gathered from the members' own records, and the series may have further members that aren't given here. A pair of members is compared in the methods that have both. The methods disagree on it if two put it in opposite orders, each by more than any stated margin, and it's otherwise too close to tell if one is within that margin. Signs are counted likewise. A percentage is null where the mean size is within the margin. Agreement between methods doesn't show that they're right.", "quantities": [{"quantity": "migration barrier in the easiest direction, in eV", "methods_and_checks": ["r²SCAN forms and saddles in the DFT code, from a learned potential's search, with the other methods as single points on those structures, scaled to their own lattices. They're at 0 K, with one defect in a small periodic cell. Each migration barrier counts from the lowest state in its own cell, so a boundary that binds the mover can have a higher one than the crystal and still carry more. A migration barrier leaves out the cost of forming the defect. Antisites weren't sought beside a guest, while one of the host's own defects stands for any small group that was found with that atom less or more. Too few measurements could be compared to pass or fail our migration barriers in conducting compounds. The mean error of r²SCAN was 1.56 eV for 3 loosely measured activation energies of guests in films of TiN (205% of their size, with all of ours too high). Such measurements disagree widely, and a film may have open gaps between its grains."], "members": [{"member": "Σ3 (112)[1-10] symmetric tilt boundary", "r²SCAN": 2.51, "PBEsol": 2.39, "RPBE": 2.24}, {"member": "Σ5 (310)[001] symmetric tilt boundary", "r²SCAN": 1.26, "PBEsol": 1.14, "RPBE": 1.14}, {"member": "Σ3 (111)[1-10] symmetric tilt boundary", "r²SCAN": 1.9, "PBEsol": 1.86, "RPBE": 1.72}], "agreement": {"margin": 0.05, "all methods": {"on_each_member's_sign": {"agree": 3, "disagree": 0}, "on_each_pair's_order": {"agree": 3, "disagree": 0}}, "PBEsol against r²SCAN": {"on_each_member's_sign": {"agree": 3, "disagree": 0}, "on_each_pair's_order": {"agree": 3, "disagree": 0}, "mean_difference": -0.0933, "mean_absolute_difference_as_percent_of_the_mean_size": 4.9, "mean_absolute_difference_in_changes_between_members_as_percent_of_their_mean_size": 6.4}, "RPBE against r²SCAN": {"on_each_member's_sign": {"agree": 3, "disagree": 0}, "on_each_pair's_order": {"agree": 3, "disagree": 0}, "mean_difference": -0.19, "mean_absolute_difference_as_percent_of_the_mean_size": 10.1, "mean_absolute_difference_in_changes_between_members_as_percent_of_their_mean_size": 12.0}}}, {"quantity": "segregation energy of the lowest state, in eV (negative where it's bound)", "methods_and_checks": ["r²SCAN forms and saddles in the DFT code, from a learned potential's search, with the other methods as single points on those structures, scaled to their own lattices. They're at 0 K, with one defect in a small periodic cell. Each migration barrier counts from the lowest state in its own cell, so a boundary that binds the mover can have a higher one than the crystal and still carry more. A migration barrier leaves out the cost of forming the defect. Antisites weren't sought beside a guest, while one of the host's own defects stands for any small group that was found with that atom less or more. Too few measurements could be compared to pass or fail our migration barriers in conducting compounds. The mean error of r²SCAN was 1.56 eV for 3 loosely measured activation energies of guests in films of TiN (205% of their size, with all of ours too high). Such measurements disagree widely, and a film may have open gaps between its grains. The perfect crystal's energy, from which a segregation energy counts, is corrected to a cell of 432 sites, by r²SCAN's change there, in every method. "], "members": [{"member": "Σ3 (112)[1-10] symmetric tilt boundary", "r²SCAN": -0.06, "PBEsol": 0.02, "RPBE": -0.05}, {"member": "Σ5 (310)[001] symmetric tilt boundary"}, {"member": "Σ3 (111)[1-10] symmetric tilt boundary"}]}, {"quantity": "migration barrier in the easiest direction less the perfect crystal's, in eV", "methods_and_checks": ["r²SCAN forms and saddles in the DFT code, from a learned potential's search, with the other methods as single points on those structures, scaled to their own lattices. They're at 0 K, with one defect in a small periodic cell. Each migration barrier counts from the lowest state in its own cell, so a boundary that binds the mover can have a higher one than the crystal and still carry more. A migration barrier leaves out the cost of forming the defect. Antisites weren't sought beside a guest, while one of the host's own defects stands for any small group that was found with that atom less or more. Too few measurements could be compared to pass or fail our migration barriers in conducting compounds. The mean error of r²SCAN was 1.56 eV for 3 loosely measured activation energies of guests in films of TiN (205% of their size, with all of ours too high). Such measurements disagree widely, and a film may have open gaps between its grains."], "members": [{"member": "Σ3 (112)[1-10] symmetric tilt boundary", "r²SCAN": -0.29, "PBEsol": -0.42, "RPBE": -0.23}, {"member": "Σ5 (310)[001] symmetric tilt boundary", "r²SCAN": -1.55, "PBEsol": -1.67, "RPBE": -1.33}, {"member": "Σ3 (111)[1-10] symmetric tilt boundary"}]}, {"quantity": "activation energy of that mover's dilute flux in the easiest direction less the perfect crystal's, in eV (with the segregation energy counted)", "methods_and_checks": ["r²SCAN forms and saddles in the DFT code, from a learned potential's search, with the other methods as single points on those structures, scaled to their own lattices. They're at 0 K, with one defect in a small periodic cell. Each migration barrier counts from the lowest state in its own cell, so a boundary that binds the mover can have a higher one than the crystal and still carry more. A migration barrier leaves out the cost of forming the defect. Antisites weren't sought beside a guest, while one of the host's own defects stands for any small group that was found with that atom less or more. Too few measurements could be compared to pass or fail our migration barriers in conducting compounds. The mean error of r²SCAN was 1.56 eV for 3 loosely measured activation energies of guests in films of TiN (205% of their size, with all of ours too high). Such measurements disagree widely, and a film may have open gaps between its grains. The perfect crystal's energy, from which a segregation energy counts, is corrected to a cell of 432 sites, by r²SCAN's change there, in every method. "], "members": [{"member": "Σ3 (112)[1-10] symmetric tilt boundary", "r²SCAN": -0.36, "RPBE": -0.28}, {"member": "Σ5 (310)[001] symmetric tilt boundary"}, {"member": "Σ3 (111)[1-10] symmetric tilt boundary"}]}]}